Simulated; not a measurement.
{"material": "P-62m TaN(10-11) on Cmce BaSiN₂(010)", "family": "metals on semiconductors and insulators", "design": {"substrate": "BaSiN2", "film": "TaN", "fit": 1}, "method": "One abrupt interface between two stoichiometric slabs in vacuum, at 0 K, with the film strained to the substrate. Indices are on the axes of each space group's standard setting. Each crystal was relaxed beforehand in r²SCAN+rVV10 in VASP. The learned potential PET-MAD ranked its faces and endings, and with D3 chose the arrangement, and but for magnetic metals and some other magnets set the film's thinning and inner displacements and each slab's far face, which DFT holds as they are. r²SCAN+rVV10 in our DFT code (PAW, 480 eV, dipole correction) relaxed up to 6 Å on each side of the interface, and the same atoms of each slab alone, for up to three pairs of endings. The values are those of the pair with the highest work of separation less the cost of its two cuts, which is the potential's less what the bare slabs gain in DFT. Band edges are those of the unstrained bulk crystals in HSE06, plus any spin–orbit shift from r²SCAN in VASP, lined up by the atoms' potentials in each slab's middle, and followed to the interface along any field there.", "check_against_measurements": {"summary": "The barriers were compared with published measurements on 249 pairs, whatever face was measured and with a pair's two barriers related by its measured gap, and were 0.45 eV off for electrons and 0.53 for holes (root mean square), with the largest misses on wide gaps. Their differences between two substrates under one metal beat predicting none, though for electrons only narrowly without the gaps of over 5 eV, but those between two metals on one substrate didn't: they were 0.44 eV off against 0.38, though 70% of those measured at 0.2 eV or more had the right sign. The works were compared with those of 62 pairs, mostly from liquid drops on ceramics or glass and then raised by 28% (the median by which the solid metals' calculated surface energies exceed their liquids' measured surface tensions), and were 0.76 J/m² too high on average, most of all on nitrides, SiC and diamond, and their differences were worse than predicting none (1.04 against 0.54 J/m²). The dipole is unchecked. Where two metals' barriers were calculated to differ by 0.65 eV or more, the measured difference was typically a third of that, so a ranking of metals is the calculation's, and may not hold in real contacts. The 25 electron barriers that were calculated at 0.6 eV or less, with 1.5 eV or more for holes, were 0.5 eV too low on average. About a fifth of the library was added after this comparison: most of its magnets, ordered alloys and semimetals, every crystal of over 24 atoms, and those with Pr, Nd or a noble gas. Eleven electron barriers with those metals, seven of them Cr's, were then 0.77 eV off, or 0.43 without Cr on BN, which was 2.2 eV too low. Three more were stopped unfinished.", "properties": {"electron barrier": {"bar": "missed, with an error in a change of substrate of 0.63 eV, against a bar of 0.40 and 1.31 for predicting no change", "least_change_taken_as_resolved": "0.65 eV"}, "hole barrier": {"bar": "missed, with an error in a change of substrate of 0.80 eV, against a bar of 0.40 and 1.71 for predicting no change", "least_change_taken_as_resolved": "0.8 eV"}}, "failed": {"a barrier's change between two metals on one substrate": "an error of 0.44 eV, against a bar of 0.40 and 0.38 for predicting no change", "work of separation": "an error in a change of 1.04 J/m², against a bar of 0.45 and 0.54 for predicting no change"}}, "known_limit": "Against measurements of liquid metals on crystals with a gap, this method's works of separation did worse than predicting no change. They are those of ideal, clean faces, and can be many times the measured ones, above all on diamond, SiC and nitrides. Our DFT code often warns that a k-mesh, which is shifted off Γ, lacks the crystal's symmetry. For 107 bulk crystals with that warning, the HSE06 gaps were within 0.1 eV of VASP's. Its effect on the slabs is untested.", "warnings": ["Nothing tests how far the two crystals would react in time, or whether this interface could be grown. Other faces, endings or oxygen contents can give very different values."], "caution": "Some of these results are doubtful; see the notes after them.", "substrate": {"formula": "BaSiN2", "space_group": "Cmce", "lattice_lengths_A": [5.599, 11.371, 7.574], "face": "(010)", "cells_in_the_ending": 1, "outer_planes_before_relaxing": "Ba₂, N₄ at 0.7 Å, Si₂ at 1.3 Å, Si₂ at 2.4 Å", "on_the_relaxed_bare_face": "each element's outermost atom lies at a depth of 0.0 Å for Ba, 0.6 Å for N and 1.2 Å for Si", "hse06_gap_eV": 4.14, "r2scan_rvv10_gap_without_spin_orbit_coupling_eV": 3.4, "spin_orbit_coupling_included": true, "bare_ionisation_energy_eV": 2.33, "bare_electron_affinity_eV": -1.81}, "film": {"formula": "TaN", "space_group": "P-62m", "lattice_lengths_A": [5.193, 5.193, 2.905], "face": "(10-11)", "cells_in_the_ending": 1, "outer_planes_before_relaxing": "N, Ta at 0.6 Å, TaN at 1.0 Å, Ta at 1.4 Å", "on_the_relaxed_bare_face": "each element's outermost atom lies at a depth of 0.0 Å for N and 0.6 Å for Ta", "note": "The lattice lengths are the unstrained crystal's, and the bare levels the strained film's.", "bare_work_function_eV": 4.06}, "fit": "3 cells of TaN(10-11) on 2 of BaSiN₂(010), with [01-1-1] along [10-1], in 84.8 Å² and 218 atoms; the film is strained by +4.6% and −2.8% in the plane and −0.2% along its normal", "values": {"electron_barrier_eV": 3.66, "hole_barrier_eV": 0.48, "work_of_separation_J_per_m2": 0.66, "shortest_distance_across_A": 2.95, "interface_dipole_eV": 2.21}, "standard_errors": {"electron_barrier_eV": 0.2, "hole_barrier_eV": 0.2, "interface_dipole_eV": 0.2}, "definitions": {"electron_barrier_eV": "The substrate's conduction edge less the Fermi level.", "hole_barrier_eV": "The Fermi level less the substrate's valence edge.", "work_of_separation_J_per_m2": "The energy to part the interface into two relaxed slabs, with the film still strained.", "shortest_distance_across_A": "The shortest distance between an atom of the substrate and one of the film.", "interface_dipole_eV": "How far joining raises the film's levels against the substrate's, from where a common vacuum level puts them.", "standard_errors": "Rough allowances for tied endings, a field in a slab, charge in r²SCAN's bands or a semimetal's gap on the k-mesh. They aren't statistical, and leave out the method's own error."}, "search": ["the learned potential PET-MAD, with D3's dispersion, relaxed 32 placings, and has a work of separation of 0.70 J/m² for this one", "BaSiN₂ ends, before relaxing and in one cell of its face, in Ba₂, N₄ at 0.7 Å, Si₂ at 1.3 Å, Si₂ at 2.4 Å", "TaN ends, before relaxing and in one cell of its face, in N, Ta at 0.6 Å, TaN at 1.0 Å, Ta at 1.4 Å"], "other_endings": [], "bonding": "shortest distance across 2.95 Å (N–Ba, the film's atom first); contacts within 1.17 times their covalent radii and 0.7 Å of both atoms' shortest: N–Ba 4.7 per nm² at 2.95–3.22 Å, Ta–Ba 3.5 per nm² at 3.29–3.87 Å", "structure": {"cell_A": [[5.599, 7.574, 0.0], [-5.599, 7.574, 0.0], [0.0, 0.0, 48.0]], "symbols": "Ba Ba N N N N Si Si Si Si N N N N Ba Ba Ba Ba N N N N Si Si Si Si N N N N Ba Ba Ba Ba N N N N Si Si Si Si N N N N Ba Ba Ba Ba N N N N Si Si Si Si N N N N Ba Ba Ba Ba N N N N Si Si Si Si N N N N Ba Ba Ba Ba N N N N Si Si Si Si N N N N Ba Ba Ba Ba N N N N Si Si Si Si N N N N Ba Ba Ba Ba N N N N Si Si Si Si N N N N Ba Ba N Ta Ta N Ta N N Ta Ta N Ta N N Ta Ta N Ta N N Ta Ta N Ta N N Ta Ta N Ta N N Ta Ta N Ta N N Ta Ta N Ta N N Ta Ta N Ta N N Ta Ta N Ta N N Ta Ta N Ta N N Ta Ta N Ta N N Ta Ta N Ta N N Ta Ta N Ta N N Ta Ta N Ta N N Ta Ta N Ta N", "substrate_atoms": 128, "positions_from_the_learned_potential_A": [[-2.79, 7.94, 6.6], [0.0, 3.43, 6.6], [-2.8, 10.71, 7.31], [-0.0, 0.67, 7.31], [1.4, 5.69, 7.4], [4.2, 5.69, 7.4], [2.8, 4.82, 7.88], [0.0, 6.56, 7.88], [-2.8, 10.29, 9.04], [0.0, 8.66, 9.04], [-1.4, 9.47, 9.6], [1.4, 1.9, 9.6], [2.8, 4.39, 9.61], [0.0, 6.99, 9.61], [2.8, 7.06, 10.33], [0.0, 11.89, 10.33], [0.0, 0.49, 12.28], [-2.8, 10.87, 12.28], [-0.0, 3.18, 13.0], [-2.8, 8.19, 13.0], [4.2, 5.68, 13.04], [1.4, 5.68, 13.04], [0.0, 4.85, 13.59], [2.8, 6.51, 13.59], [-0.0, 10.3, 14.71], [-2.8, 8.64, 14.71], [1.4, 1.89, 15.26], [-1.4, 9.47, 15.26], [0.0, 4.4, 15.3], [2.8, 6.96, 15.3], [-0.0, 14.66, 16.02], [2.8, 4.28, 16.02], [-2.8, 8.07, 17.96], [0.0, 3.3, 17.96], [-2.8, 10.75, 18.68], [-0.0, 0.61, 18.68], [1.4, 5.68, 18.73], [4.2, 5.68, 18.73], [2.8, 4.85, 19.27], [0.0, 6.51, 19.27], [-2.8, 10.3, 20.4], [-0.0, 8.64, 20.4], [-1.4, 9.47, 20.94], [1.4, 1.89, 20.94], [2.8, 4.4, 20.99], [0.0, 6.96, 20.99], [2.8, 7.08, 21.71], [-0.0, 11.85, 21.71], [0.01, 0.53, 23.69], [-2.8, 10.82, 23.67], [-0.04, 3.19, 24.37], [-2.78, 8.15, 24.36], [4.2, 5.68, 24.32], [1.4, 5.66, 24.35], [-0.01, 4.87, 24.94], [2.81, 6.49, 24.92], [-0.0, 10.34, 26.09], [-2.78, 8.59, 26.1], [-4.2, 9.45, 26.5], [-1.39, 9.47, 26.56], [-0.0, 4.45, 26.65], [2.8, 6.91, 26.64], [0.05, 14.75, 27.43], [2.74, 4.15, 27.33], [2.8, 7.94, 6.6], [0.0, 11.01, 6.6], [2.8, 10.71, 7.31], [-0.0, 8.24, 7.31], [-4.2, 5.69, 7.4], [-1.4, 5.69, 7.4], [-2.8, 4.82, 7.88], [0.0, 14.13, 7.88], [2.8, 10.29, 9.04], [0.0, 1.09, 9.04], [-1.4, 1.9, 9.6], [1.4, 9.48, 9.6], [-2.8, 4.39, 9.61], [0.0, 14.56, 9.61], [-2.8, 7.06, 10.33], [0.0, 4.32, 10.33], [0.0, 8.07, 12.28], [2.8, 10.87, 12.28], [-0.0, 10.75, 13.0], [2.8, 8.19, 13.0], [-1.4, 5.68, 13.04], [-4.2, 5.68, 13.04], [0.0, 12.42, 13.59], [-2.8, 6.51, 13.59], [-0.0, 2.72, 14.71], [2.8, 8.64, 14.71], [1.4, 9.47, 15.26], [-1.4, 1.89, 15.26], [-0.0, 11.97, 15.3], [-2.8, 6.96, 15.3], [-0.0, 7.08, 16.02], [-2.8, 4.28, 16.02], [2.8, 8.07, 17.96], [0.0, 10.87, 17.96], [2.8, 10.75, 18.68], [0.0, 8.19, 18.68], [-4.2, 5.68, 18.73], [-1.4, 5.68, 18.73], [-2.8, 4.85, 19.27], [0.0, 14.09, 19.27], [2.8, 10.3, 20.4], [-0.0, 1.06, 20.4], [-1.4, 1.89, 20.94], [1.4, 9.47, 20.94], [-2.8, 4.4, 20.99], [0.0, 14.54, 20.99], [-2.8, 7.08, 21.71], [-0.0, 4.28, 21.71], [0.01, 8.09, 23.71], [2.79, 10.83, 23.69], [-0.02, 10.77, 24.33], [2.83, 8.17, 24.36], [-1.4, 5.67, 24.33], [-4.2, 5.69, 24.35], [-0.0, 12.45, 24.92], [-2.78, 6.48, 24.94], [-0.02, 2.76, 26.12], [2.81, 8.59, 26.11], [1.4, 9.47, 26.5], [4.19, 9.46, 26.64], [0.0, 12.03, 26.62], [-2.79, 6.91, 26.66], [0.1, 7.22, 27.56], [-2.88, 4.18, 27.5], [-1.04, 10.8, 41.4], [2.91, 4.16, 40.8], [0.51, 6.67, 40.52], [0.76, 8.64, 40.6], [4.25, 6.68, 40.11], [2.19, 5.78, 39.62], [-2.53, 10.8, 39.04], [1.17, 4.18, 38.52], [-0.93, 11.73, 38.12], [-0.96, 13.75, 38.09], [2.5, 6.7, 37.7], [0.6, 5.74, 37.15], [1.46, 8.27, 36.62], [-0.45, 14.28, 36.07], [3.01, 4.15, 35.66], [3.0, 6.16, 35.66], [0.87, 6.71, 35.26], [-1.03, 10.79, 34.72], [-0.18, 8.27, 34.17], [3.52, 6.72, 33.64], [1.35, 4.17, 33.22], [1.38, 6.18, 33.24], [-0.74, 11.76, 32.83], [-2.66, 10.79, 32.33], [3.83, 5.79, 31.76], [1.78, 6.7, 31.22], [-0.11, 9.24, 30.82], [-0.32, 11.22, 30.77], [-2.46, 11.77, 30.59], [1.44, 8.31, 29.91], [-1.04, 5.75, 41.4], [-2.69, 6.69, 40.8], [0.51, 1.62, 40.52], [0.76, 3.59, 40.6], [-1.35, 9.2, 40.11], [-3.41, 8.31, 39.62], [-2.53, 5.75, 39.04], [-4.43, 6.71, 38.52], [-0.93, 6.68, 38.12], [-0.96, 8.7, 38.09], [-3.1, 9.23, 37.7], [-5.0, 8.27, 37.15], [1.46, 3.22, 36.62], [-0.45, 9.23, 36.07], [-2.59, 6.68, 35.66], [-2.6, 8.68, 35.66], [0.87, 1.66, 35.25], [-1.04, 5.75, 34.71], [-0.18, 3.22, 34.17], [-2.08, 9.23, 33.63], [-4.23, 6.68, 33.22], [-4.22, 8.69, 33.23], [-0.74, 6.72, 32.79], [-2.64, 5.75, 32.28], [-1.76, 8.31, 31.7], [-3.82, 9.22, 31.21], [-0.11, 4.15, 30.77], [-0.3, 6.14, 30.71], [-2.49, 6.71, 30.5], [1.48, 3.25, 29.93], [4.56, 8.28, 41.4], [2.91, 9.21, 40.8], [0.51, 11.72, 40.52], [0.76, 13.69, 40.6], [-1.35, 4.15, 40.11], [2.19, 10.83, 39.62], [3.07, 8.27, 39.04], [1.17, 9.23, 38.52], [-0.93, 1.63, 38.12], [-0.96, 3.65, 38.09], [2.5, 11.75, 37.7], [0.6, 10.79, 37.15], [-4.14, 5.75, 36.62], [-0.45, 4.18, 36.07], [3.01, 9.2, 35.66], [-2.6, 3.64, 35.66], [0.88, 11.76, 35.26], [4.56, 8.27, 34.71], [-0.17, 13.32, 34.19], [-2.07, 4.18, 33.62], [1.36, 9.22, 33.21], [1.39, 11.24, 33.23], [-0.74, 1.66, 32.79], [2.95, 8.29, 32.27], [-1.75, 3.24, 31.71], [1.8, 11.74, 31.21], [-0.1, 14.21, 30.86], [-0.32, 1.04, 30.73], [3.11, 9.24, 30.48], [-4.15, 5.78, 29.88]], "relaxed_positions_A": [[-2.79, 7.94, 6.6], [0.0, 3.43, 6.6], [-2.8, 10.71, 7.31], [-0.0, 0.67, 7.31], [1.4, 5.69, 7.4], [4.2, 5.69, 7.4], [2.8, 4.82, 7.88], [0.0, 6.56, 7.88], [-2.8, 10.29, 9.04], [0.0, 8.66, 9.04], [-1.4, 9.47, 9.6], [1.4, 1.9, 9.6], [2.8, 4.39, 9.61], [0.0, 6.99, 9.61], [2.8, 7.06, 10.33], [0.0, 11.89, 10.33], [0.0, 0.49, 12.28], [-2.8, 10.87, 12.28], [0.0, 3.18, 13.0], [-2.8, 8.19, 13.0], [4.2, 5.68, 13.04], [1.4, 5.68, 13.04], [0.0, 4.85, 13.59], [2.8, 6.51, 13.59], [0.0, 10.3, 14.71], [-2.8, 8.64, 14.71], [1.4, 1.89, 15.26], [-1.4, 9.47, 15.26], [0.0, 4.4, 15.3], [2.8, 6.96, 15.3], [0.0, 14.66, 16.02], [2.8, 4.28, 16.02], [-2.8, 8.07, 17.96], [0.0, 3.3, 17.96], [-2.8, 10.75, 18.68], [0.0, 0.61, 18.68], [1.4, 5.68, 18.73], [4.2, 5.68, 18.73], [2.8, 4.85, 19.27], [0.0, 6.51, 19.27], [-2.8, 10.3, 20.4], [0.0, 8.64, 20.4], [-1.4, 9.47, 20.94], [1.4, 1.89, 20.94], [2.8, 4.4, 20.99], [0.0, 6.96, 20.99], [2.8, 7.08, 21.71], [0.0, 11.85, 21.71], [0.01, 0.53, 23.66], [-2.81, 10.82, 23.65], [-0.04, 3.2, 24.37], [-2.79, 8.14, 24.37], [4.2, 5.68, 24.33], [1.4, 5.66, 24.36], [-0.01, 4.87, 24.95], [2.8, 6.49, 24.92], [-0.01, 10.35, 26.07], [-2.79, 8.59, 26.1], [-4.21, 9.46, 26.47], [-1.4, 9.47, 26.51], [-0.0, 4.45, 26.66], [2.79, 6.92, 26.62], [0.03, 14.74, 27.4], [2.72, 4.17, 27.29], [2.8, 7.94, 6.6], [0.0, 11.01, 6.6], [2.8, 10.71, 7.31], [-0.0, 8.24, 7.31], [-4.2, 5.69, 7.4], [-1.4, 5.69, 7.4], [-2.8, 4.82, 7.88], [0.0, 14.13, 7.88], [2.8, 10.29, 9.04], [0.0, 1.09, 9.04], [-1.4, 1.9, 9.6], [1.4, 9.48, 9.6], [-2.8, 4.39, 9.61], [0.0, 14.56, 9.61], [-2.8, 7.06, 10.33], [0.0, 4.32, 10.33], [0.0, 8.07, 12.28], [2.8, 10.87, 12.28], [0.0, 10.75, 13.0], [2.8, 8.19, 13.0], [-1.4, 5.68, 13.04], [-4.2, 5.68, 13.04], [0.0, 12.42, 13.59], [-2.8, 6.51, 13.59], [0.0, 2.72, 14.71], [2.8, 8.64, 14.71], [1.4, 9.47, 15.26], [-1.4, 1.89, 15.26], [0.0, 11.97, 15.3], [-2.8, 6.96, 15.3], [0.0, 7.08, 16.02], [-2.8, 4.28, 16.02], [2.8, 8.07, 17.96], [0.0, 10.87, 17.96], [2.8, 10.75, 18.68], [0.0, 8.19, 18.68], [-4.2, 5.68, 18.73], [-1.4, 5.68, 18.73], [-2.8, 4.85, 19.27], [0.0, 14.09, 19.27], [2.8, 10.3, 20.4], [0.0, 1.06, 20.4], [-1.4, 1.89, 20.94], [1.4, 9.47, 20.94], [-2.8, 4.4, 20.99], [0.0, 14.54, 20.99], [-2.8, 7.08, 21.71], [0.0, 4.28, 21.71], [0.0, 8.1, 23.69], [2.79, 10.84, 23.66], [-0.02, 10.78, 24.32], [2.83, 8.17, 24.34], [-1.4, 5.68, 24.36], [-4.2, 5.69, 24.39], [-0.01, 12.45, 24.92], [-2.79, 6.48, 24.95], [-0.03, 2.77, 26.12], [2.8, 8.59, 26.09], [1.4, 9.48, 26.47], [4.18, 9.46, 26.61], [-0.03, 12.02, 26.62], [-2.78, 6.92, 26.68], [0.12, 7.21, 27.51], [-2.89, 4.2, 27.41], [-1.03, 10.82, 41.38], [2.92, 4.18, 40.78], [0.52, 6.68, 40.5], [0.77, 8.65, 40.58], [4.26, 6.69, 40.09], [2.2, 5.8, 39.6], [-2.52, 10.81, 39.02], [1.18, 4.2, 38.5], [-0.92, 11.75, 38.1], [-0.95, 13.76, 38.07], [2.51, 6.72, 37.68], [0.61, 5.76, 37.13], [1.47, 8.28, 36.6], [-0.44, 14.3, 36.06], [3.02, 4.16, 35.65], [3.01, 6.17, 35.64], [0.88, 6.72, 35.23], [-1.03, 10.79, 34.71], [-0.17, 8.27, 34.16], [3.51, 6.73, 33.63], [1.38, 4.18, 33.22], [1.38, 6.2, 33.22], [-0.73, 11.76, 32.82], [-2.66, 10.78, 32.31], [3.84, 5.76, 31.79], [1.81, 6.69, 31.18], [-0.13, 9.23, 30.82], [-0.29, 11.23, 30.79], [-2.47, 11.76, 30.56], [1.41, 8.3, 29.94], [-1.03, 5.77, 41.38], [-2.68, 6.7, 40.78], [0.52, 1.63, 40.5], [0.77, 3.6, 40.58], [-1.34, 9.22, 40.09], [-3.4, 8.32, 39.6], [-2.52, 5.76, 39.02], [-4.42, 6.72, 38.5], [-0.92, 6.7, 38.1], [-0.95, 8.71, 38.07], [-3.09, 9.24, 37.68], [-4.99, 8.28, 37.13], [1.47, 3.23, 36.6], [-0.44, 9.25, 36.06], [-2.58, 6.69, 35.65], [-2.59, 8.7, 35.64], [0.88, 1.67, 35.23], [-1.03, 5.74, 34.7], [-0.17, 3.22, 34.16], [-2.08, 9.23, 33.62], [-4.2, 6.69, 33.23], [-4.21, 8.71, 33.22], [-0.74, 6.71, 32.78], [-2.65, 5.74, 32.27], [-1.76, 8.29, 31.73], [-3.79, 9.2, 31.17], [-0.12, 4.16, 30.78], [-0.29, 6.15, 30.73], [-2.51, 6.72, 30.47], [1.47, 3.25, 29.94], [4.57, 8.29, 41.38], [2.92, 9.22, 40.78], [0.52, 11.73, 40.5], [0.77, 13.7, 40.58], [-1.34, 4.17, 40.09], [2.2, 10.85, 39.6], [3.08, 8.29, 39.02], [1.18, 9.25, 38.5], [-0.92, 1.65, 38.1], [-0.95, 3.66, 38.07], [2.51, 11.77, 37.68], [0.61, 10.81, 37.13], [-4.13, 5.76, 36.6], [-0.44, 4.2, 36.06], [3.02, 9.21, 35.65], [-2.59, 3.65, 35.64], [0.89, 11.77, 35.24], [4.57, 8.27, 34.7], [-0.17, 13.32, 34.18], [-2.08, 4.19, 33.61], [1.39, 9.23, 33.22], [1.4, 11.25, 33.23], [-0.74, 1.65, 32.78], [2.94, 8.27, 32.26], [-1.74, 3.23, 31.73], [1.83, 11.73, 31.17], [-0.12, 14.22, 30.87], [-0.29, 1.06, 30.76], [3.11, 9.22, 30.45], [-4.18, 5.76, 29.91]], "largest_force_eV_per_A": 0.057}, "notes_on_the_results": {"warnings": ["Alone, the slab of BaSiN₂ has states deep in its gap, as a face that isn't fully reconstructed does. Its bare levels, the dipole and the work may therefore be far from a real surface's, and so may the line-up where the crystals hardly bond.", "The Fermi level has reached r²SCAN's own valence band, whose carriers hold it back, so the barriers are less sure. The edges are read just behind the relaxed atoms."]}, "run_times": ["structure search with the learned potential PET-MAD and D3 (218 atoms): 538 s on 16 vCPUs (AMD EPYC).", "r²SCAN+rVV10 potentials and edges of a bulk crystal in our DFT code (16 atoms): 5 s on 16 vCPUs (AMD EPYC).", "HSE06 band edges of a bulk crystal in our DFT code (16 atoms): 11 s on 16 vCPUs (Intel Xeon).", "r²SCAN+rVV10 relaxation of a slab in our DFT code, 3 runs (90 to 218 atoms): 103 to 768 s each on 16 vCPUs (AMD EPYC, Intel Xeon).", "r²SCAN+rVV10 single point of a slab in our DFT code (218 atoms): 360 s on 60 vCPUs (AMD EPYC).", "r²SCAN+rVV10 single point of a slab in our DFT code, 2 runs (90 to 128 atoms): 80 to 116 s each on 16 vCPUs (AMD EPYC, Intel Xeon)."]}